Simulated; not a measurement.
{"series": "Adsorption of the hydrides of group 15 on fluorinated β-Ga₂O₃(010), with 2.9 terminal F and 8.7 bridging F per nm²", "what_changes": "the element", "about": "These values are gathered from the members' own records, and the series may have further members that aren't given here. A pair of members is compared in the methods that have both. The methods disagree on it if two put it in opposite orders, each by more than any stated margin, and it's otherwise too close to tell if one is within that margin. Signs are counted likewise. A percentage is null where the mean size is within the margin. Agreement between methods doesn't show that they're right.", "quantities": [{"quantity": "adsorption energy, in eV", "methods_and_checks": ["Plane-wave PAW DFT, with one adsorbate in a periodic slab's cell. A learned potential proposed the poses, r²SCAN+rVV10 relaxed the best, and the other functionals took its lowest structure, which they relaxed again on metals and left as it was elsewhere, so another form may be lower in them. Each value is for the lowest structure found in which the adsorbate stays whole, counted from the clean slab and the free adsorbate, and is negative for binding. A member that reacted in every start, or in effect in its lowest structure, is missing. Reactions weren't searched for and no barrier was calculated, so a member with no remark on a lower product may be only metastable too. Members can also differ in their cell, as each one's coverage shows, and unlike surfaces in their slab's thickness and in how fully they're ended."], "members": [{"member": "NH3", "note": "0.7 per nm²; N bonded to the surface's Ga at 1.97 Å, hydrogen-bonded, with 1 Ga–F bond of the slab opened; counted from a metastable form of the clean slab; its class is unchecked against measurements", "r²SCAN+rVV10": -2.2, "rev-vdW-DF2": -1.99, "RPBE-D3": -1.8, "HSE06-D3": -2.16, "ωB97M-V": -2.12}, {"member": "PH3", "note": "0.7 per nm²; P bonded to the surface's Ga at 2.36 Å, with 1 Ga–F bond of the slab opened; counted from a metastable form of the clean slab; its class is unchecked against measurements", "r²SCAN+rVV10": -1.47, "rev-vdW-DF2": -1.3, "RPBE-D3": -1.17, "HSE06-D3": -1.5, "ωB97M-V": -1.36}, {"member": "AsH3", "note": "0.7 per nm²; As bonded to the surface's Ga at 2.45 Å, with 1 Ga–F bond of the slab opened; counted from a metastable form of the clean slab; its class is unchecked against measurements", "r²SCAN+rVV10": -1.22, "rev-vdW-DF2": -1.04, "RPBE-D3": -0.94, "HSE06-D3": -1.3, "ωB97M-V": -1.16}], "agreement": {"margin": 0.05, "all methods": {"on_each_member's_sign": {"agree": 3, "disagree": 0}, "on_each_pair's_order": {"agree": 3, "disagree": 0}}, "rev-vdW-DF2 against r²SCAN+rVV10": {"on_each_member's_sign": {"agree": 3, "disagree": 0}, "on_each_pair's_order": {"agree": 3, "disagree": 0}, "mean_difference": 0.187, "mean_absolute_difference_as_percent_of_the_mean_size": 11.5, "mean_absolute_difference_in_changes_between_members_as_percent_of_their_mean_size": 4.1}, "RPBE-D3 against r²SCAN+rVV10": {"on_each_member's_sign": {"agree": 3, "disagree": 0}, "on_each_pair's_order": {"agree": 3, "disagree": 0}, "mean_difference": 0.327, "mean_absolute_difference_as_percent_of_the_mean_size": 20.0, "mean_absolute_difference_in_changes_between_members_as_percent_of_their_mean_size": 12.2}, "HSE06-D3 against r²SCAN+rVV10": {"on_each_member's_sign": {"agree": 3, "disagree": 0}, "on_each_pair's_order": {"agree": 3, "disagree": 0}, "mean_difference": -0.0233, "mean_absolute_difference_as_percent_of_the_mean_size": 3.1, "mean_absolute_difference_in_changes_between_members_as_percent_of_their_mean_size": 12.2}, "ωB97M-V against r²SCAN+rVV10": {"on_each_member's_sign": {"agree": 3, "disagree": 0}, "on_each_pair's_order": {"agree": 3, "disagree": 0}, "mean_difference": 0.0833, "mean_absolute_difference_as_percent_of_the_mean_size": 5.1, "mean_absolute_difference_in_changes_between_members_as_percent_of_their_mean_size": 5.1}}}]}